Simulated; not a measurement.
{"formula": "Mn16GeC4", "space_group": "C2/m", "property": "Bader charges", "method": {"name": "r²SCAN, with Bader's analysis of the density", "program": "our DFT code", "known_error": "In our tests on over 100 crystals, our DFT code's and VASP's mean charges of an element differed by 0.01 e in the median, and by about 0.3 e at most, in perchlorates, where our DFT code's match a calculation with all the electrons."}, "notes": ["Sites are numbered by element in the order of the structure's list, and are given only where an element's atoms differ by 0.05 e or more.", "A Bader charge is not an oxidation state: in a salt it's usually smaller, and in an alloy it also counts how the atoms share the space.", "Our own script averages the atoms' charges, and gives any maximum of the density on a bond between two like atoms of a non-metal or metalloid to those atoms.", "Electrons between the atoms, as in an electride, count as an atom's unless the density has a maximum there.", "The remaining notes are on the crystal's structure and ground state.", "r²SCAN can give a metal moments that are too large, or that the real one lacks, and can choose the wrong order.", "r²SCAN's large moments on Mn made several metals' volumes over 5% too large in our tests."], "values": {"mean_charges_e": {"Mn": 0.45, "Ge": -0.94, "C": -1.56}, "charges_of_unlike_sites_e": {"Mn1": 0.22, "Mn2": 0.66, "Mn3": 0.45, "Mn4": 0.43, "Mn5": 0.49, "Mn6": 0.43}, "mean_basin_volumes_Å3": {"Mn": 11.6, "Ge": 16.7, "C": 10.2}}, "structure": {"cell": {"a": 10.726, "b": 8.104, "c": 6.507, "beta": 120.81}, "sites": [["Mn", "4g", 0, 0.3265, 0], ["Mn", "4i", 0.1272, 0, 0.2281], ["Mn", "4i", 0.2864, 0, 0.7208], ["Mn", "4i", 0.4066, 0, 0.2415], ["Mn", "8j", 0.1184, 0.277, 0.4643], ["Mn", "8j", 0.1461, 0.1631, 0.8831], ["Ge", "2c", 0, 0, 0.5], ["C", "8j", 0.1956, 0.2505, 0.2253]], "relaxed_in": "r²SCAN", "starting_structure": "a guess, made by putting other elements into another crystal's structure, and relaxing or resizing it with learned potentials"}, "ground_state": {"method": "r²SCAN", "program": "our DFT code", "energy_above_hull_meV_per_atom": 55, "magnetic_order": "antiferromagnetic"}, "run_times": {"this_property": ["Our DFT code, r²SCAN single point with Bader charges (42 atoms, 200 k-points, spin-polarised): 5.1 min on 16 vCPUs (Intel Xeon)."]}}